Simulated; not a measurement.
{"subject": "Diffusion of Al along the coincidence interface of Cu(111) with W(110)", "series": ["Solutes and the host's own atoms diffusing along the coincidence interface of Cu(111) with W(110), in which the moving element changes", "Diffusion of Al along interfaces of Cu (fcc), in which the liner or cap changes"], "method": "Plane-wave PAW r²SCAN, at a cutoff of 450 eV, with no spin–orbit coupling, zero-point energy, tunnelling or entropy. The periodic cell has 184 sites and one defect, 8.8 Å from its images. Its size is fixed, as are the atoms at its second interface, 12.6 Å away through the Cu and 9.0 Å on the other side. The perfect crystal's cell has 108 sites, and meshes that are about as dense. A learned potential proposed the defect's forms and the hops between them, some of several atoms at once, from 4.5 Å into the Cu, where heights are negative, to 1.0 Å beyond the interface. The guest wasn't tried on the sites of the W or inside that, where it may lie lower. An optimiser of ours then relaxed on r²SCAN's forces the forms that might be lowest, and the forms and saddles of the lowest routes, aiming at 0.03 eV/Å, on 3 k-points and with a Gaussian smearing of 0.25 eV. Those runs had no spin. It passed by those of the host's hops that the potential, corrected by the case's DFT results, put about 0.3 eV or more under their route's top. For some lesser hop it found only a path that stays under the route's top, and no saddle. Hops in which atoms pass from site to site in a ring round the cell were left out. Each relaxed hop was traced from end to end, in steps that move no atom by more than about 1 Å, so a short one may have no points but its ends and its top. No frequencies were calculated. Each energy is a single point on 24 k-points, with a search for lower electronic states, extrapolated from a smearing of 0.15 eV. There the program solves a few k-points and interpolates to the rest, and the search's trials take a coarser mesh. The other methods are such single points on r²SCAN's deciding structures, on 24 k-points, scaled to their own volume of Cu: PBEsol (360 eV, lengths × 0.9964) and RPBE (360 eV, lengths × 1.0269). Lengths, charges and moments are r²SCAN's. A route is a chain of hops that carries Al on without end, at least partly along the named direction, and its migration barrier is its highest point over that defect's lowest form. A guest and its vacancy or extra atom travel together, within about half the cell's width, so routes on which they part are left out. Each activation energy counts from the lowest state in its own cell, so where the interface binds the mover it can have a higher one than the crystal and still carry more. An activation energy adds the cost of forming that defect from the lowest state of Al in the same cell, with the host's atoms taken from or given to the perfect crystal.", "known_errors": "In random cases without a gap, a second search, twice as hard and on another potential, changed the easiest direction's value by 0.03 eV on average (2% of the mean value), and by over 0.1 eV in 4 of 32, and the other direction's by 0.02 eV on average (1% of the mean value), and by over 0.1 eV in 3 of 32. In tests, mostly of metals' grain boundaries, a new search in a cell of about twice the area changed the easiest direction's value by 0.15 eV on average (8% of the mean value), and by over 0.1 eV in 7 of 12, and the other direction's by 0.13 eV on average (6% of the mean value), and by over 0.1 eV in 3 of 11. One ordered boundary or interface at 0 K isn't a real one, which is more disordered and has many routes.", "lab_check": "This sort missed its lab check, of activation energies along wires' interfaces. Differences between liners or caps were off by 0.39 eV, or 128% of their measured size. Real liners and caps are often amorphous, and ours are crystals.", "clean_interface": {"method": "r²SCAN", "surface_cells_of_wire_and_partner": [10, 8], "angle_between_their_shortest_lattice_vectors_deg": 5.3, "wire_strain_percent": 0, "partner_principal_strains_percent": [-0.3, -2.3], "wire_thickness_A": 12.6, "partner_thickness_A": 9.0, "wire_atoms_in_a_full_layer": 20, "wire_atoms_added_at_the_interface": 0, "wires_outer_layers": [{"atoms": 20, "spacing_from_the_partners_first_layer_A": 2.25}], "pairs_across_the_interface": {"Cu-W": {"shortest_A": 2.62, "within_3.53_A": {"pairs_per_nm2": 57.8, "mean_A": 2.87}}}, "work_of_separation_J_m2": 3.78, "work_of_parting_one_layer_within_the_wire_J_m2": 3.18, "found_by": "learned potentials' searches over translations and the number of the wire's atoms, with the lowest forms relaxed in r²SCAN. The orientation and termination were chosen, and the interface was kept sharp."}, "in_the_perfect_crystal": [{"defect": "Al on a site", "searched": {"PET-MAD": {"starts": 5, "forms": 1}, "r²SCAN": {"forms": 1}}, "forms": [{"form": "A", "Al": {"neighbours_A": {"Cu": [2.54, 2.54, 2.54, 2.54, 2.54, 2.54, 2.54, 2.55, 2.55, 2.55, 2.55, 2.55]}, "next_atom_beyond_those_A": 3.58, "Voronoi_volume_A3": 11.7, "from_the_nearest_Cu_site_A": 0.0, "Bader_charge_e": 1.75}, "over_the_lowest_form_eV": {"r²SCAN": 0.0}}], "lowest_form_over_the_lowest_state_of_Al_here_eV": {"r²SCAN": 0.0, "PBEsol": 0.0, "RPBE": 0.0}}, {"defect": "Al in place of Cu, with one Cu vacancy", "searched": {"PET-MAD": {"starts": 20, "forms": 8, "paths": 22}, "r²SCAN": {"forms": 8, "paths": 2, "further_tops_looked_at": 5}}, "forms": [{"form": "A", "Al": {"neighbours_A": {"Cu": [2.51, 2.51, 2.51, 2.51, 2.53, 2.53, 2.57, 2.57, 2.57, 2.57, 2.6]}, "next_atom_beyond_those_A": 3.49, "Voronoi_volume_A3": 12.6, "from_the_nearest_Cu_site_A": 0.07, "Bader_charge_e": 1.7}, "emptiest_Cu_site_before_it_was_emptied": {"neighbours_A": {"Cu": [2.53, 2.53, 2.53, 2.53, 2.53, 2.53, 2.53, 2.53, 2.53, 2.53, 2.53, 2.53]}, "next_atom_beyond_those_A": 3.58, "Voronoi_volume_A3": 11.4}, "nearest_atom_to_that_site_now_A": 2.46, "Al_to_that_A": 2.46, "over_the_lowest_form_eV": {"r²SCAN": 0.0}}, {"form": "B", "Al": {"neighbours_A": {"Cu": [2.54, 2.54, 2.54, 2.54, 2.54, 2.54, 2.54, 2.54, 2.55, 2.55, 2.55, 2.55]}, "next_atom_beyond_those_A": 3.58, "Voronoi_volume_A3": 11.6, "from_the_nearest_Cu_site_A": 0.02, "Bader_charge_e": 1.76}, "emptiest_Cu_site_before_it_was_emptied": {"neighbours_A": {"Cu": [2.53, 2.53, 2.53, 2.53, 2.53, 2.53, 2.53, 2.53, 2.53, 2.53, 2.53, 2.53]}, "next_atom_beyond_those_A": 3.58, "Voronoi_volume_A3": 11.4}, "nearest_atom_to_that_site_now_A": 2.49, "Al_to_that_A": 3.56, "over_the_lowest_form_eV": {"r²SCAN": 0.02}}], "lowest_form_over_the_lowest_state_of_Al_here_eV": {"r²SCAN": 1.13, "PBEsol": 1.2, "RPBE": 0.98}, "main_hops": [{"hop": 1, "between_forms": ["A", "A"], "atoms_that_move_A": [["Al", 2.38]], "Al_at_the_top": {"neighbours_A": {"Cu": [2.35, 2.35, 2.35, 2.35, 2.73, 2.73, 2.73, 2.73]}, "next_atom_beyond_those_A": 3.31, "Voronoi_volume_A3": 14.5, "Bader_charge_e": 1.72}, "top_over_its_two_ends_eV": {"r²SCAN": [0.68, 0.68]}, "top_over_the_lowest_form_eV": {"r²SCAN": 0.68}}, {"hop": 2, "between_forms": ["A", "B"], "atoms_that_move_A": [["Cu", 2.46]], "Cu_at_the_top": {"neighbours_A": {"Cu": [2.33, 2.34, 2.35, 2.35, 2.7, 2.72, 2.74], "Al": [2.7]}, "next_atom_beyond_those_A": 3.3, "Voronoi_volume_A3": 14.4, "Bader_charge_e": 0.02}, "top_over_its_two_ends_eV": {"r²SCAN": [0.76, 0.74]}, "top_over_the_lowest_form_eV": {"r²SCAN": 0.76}}], "lowest_route_in_any_direction": {"hops_in_a_repeat": 7, "repeat_A": 2.53, "highest_hop": 2, "migration_barrier_eV": {"r²SCAN": 0.76, "PBEsol": 0.78, "RPBE": 0.65}}}, {"defect": "Al as an interstitial, or on a site beside an interstitial Cu atom", "not_calculated": "The learned potential put this defect's forms, and any routes that it found, over 1 eV above another's."}], "at_the_interface": [{"defect": "Al on a site", "searched": {"PET-MAD": {"starts": 26, "forms": 10}, "r²SCAN": {"forms": 5}}, "forms": [{"form": "A", "Al": {"height_A": -1.09, "neighbours_A": {"Cu": [2.46, 2.51, 2.51, 2.53, 2.56, 2.58, 2.58, 2.64, 2.68], "W": [2.69, 2.79, 2.9]}, "next_atom_beyond_those_A": 3.39, "Voronoi_volume_A3": 12.7, "from_the_nearest_Cu_site_A": 0.06, "Bader_charge_e": 1.72}, "over_the_lowest_form_eV": {"r²SCAN": 0.0}}, {"form": "B", "Al": {"height_A": -1.13, "neighbours_A": {"Cu": [2.42, 2.5, 2.51, 2.51, 2.54, 2.59, 2.59, 2.64, 2.67], "W": [2.69, 2.74]}, "next_atom_beyond_those_A": 3.06, "Voronoi_volume_A3": 12.5, "from_the_nearest_Cu_site_A": 0.12, "Bader_charge_e": 1.73}, "over_the_lowest_form_eV": {"r²SCAN": 0.06}}, {"form": "C", "Al": {"height_A": -1.17, "neighbours_A": {"Cu": [2.41, 2.49, 2.5, 2.53, 2.57, 2.58, 2.59, 2.59, 2.66], "W": [2.69, 2.74]}, "next_atom_beyond_those_A": 3.15, "Voronoi_volume_A3": 12.6, "from_the_nearest_Cu_site_A": 0.09, "Bader_charge_e": 1.73}, "over_the_lowest_form_eV": {"r²SCAN": 0.1}}], "lowest_form_over_the_lowest_state_of_Al_here_eV": {"r²SCAN": 0.0, "PBEsol": 0.0, "RPBE": 0.0}}, {"defect": "Al in place of Cu, with one Cu vacancy", "searched": {"PET-MAD": {"starts": 292, "forms": 214, "paths": 710}, "r²SCAN": {"forms": 34, "paths": 14, "further_tops_looked_at": 26}}, "forms": [{"form": "A", "Al": {"height_A": -1.09, "neighbours_A": {"Cu": [2.43, 2.47, 2.49, 2.52, 2.75, 2.77, 2.89, 2.97, 3.05], "W": [2.68, 2.79, 2.9]}, "next_atom_beyond_those_A": 3.44, "Voronoi_volume_A3": 14.7, "from_the_nearest_Cu_site_A": 0.45, "Bader_charge_e": 1.61}, "emptiest_Cu_site_before_it_was_emptied": {"height_A": -1.17, "neighbours_A": {"Cu": [2.38, 2.38, 2.49, 2.52, 2.53, 2.53, 2.54, 2.67, 2.67], "W": [2.65, 2.65]}, "next_atom_beyond_those_A": 3.47, "Voronoi_volume_A3": 12.1}, "nearest_atom_to_that_site_now_A": 1.93, "Al_to_that_A": 1.93, "over_the_lowest_form_eV": {"r²SCAN": 0.0}}, {"form": "B", "Al": {"height_A": -1.14, "neighbours_A": {"Cu": [2.43, 2.44, 2.5, 2.57, 2.73, 2.78, 2.81, 2.91, 3.04], "W": [2.7, 2.76, 2.95]}, "next_atom_beyond_those_A": 3.53, "Voronoi_volume_A3": 14.6, "from_the_nearest_Cu_site_A": 0.43, "Bader_charge_e": 1.61}, "emptiest_Cu_site_before_it_was_emptied": {"height_A": -1.17, "neighbours_A": {"Cu": [2.38, 2.38, 2.49, 2.52, 2.53, 2.53, 2.54, 2.67, 2.67], "W": [2.65, 2.65]}, "next_atom_beyond_those_A": 3.47, "Voronoi_volume_A3": 12.1}, "nearest_atom_to_that_site_now_A": 1.95, "Al_to_that_A": 1.95, "over_the_lowest_form_eV": {"r²SCAN": 0.03}}, {"form": "C", "Al": {"height_A": -1.09, "neighbours_A": {"Cu": [2.45, 2.48, 2.48, 2.5, 2.73, 2.75, 2.87, 2.9, 3.05], "W": [2.71, 2.78, 2.85]}, "next_atom_beyond_those_A": 3.45, "Voronoi_volume_A3": 14.5, "from_the_nearest_Cu_site_A": 0.27, "Bader_charge_e": 1.6}, "emptiest_Cu_site_before_it_was_emptied": {"height_A": -1.11, "neighbours_A": {"Cu": [2.38, 2.44, 2.49, 2.52, 2.52, 2.57, 2.62, 2.63, 2.67], "W": [2.63, 2.67]}, "next_atom_beyond_those_A": 3.14, "Voronoi_volume_A3": 12.2}, "nearest_atom_to_that_site_now_A": 1.79, "Al_to_that_A": 2.21, "over_the_lowest_form_eV": {"r²SCAN": 0.06}}, {"form": "D", "Al": {"height_A": -1.08, "neighbours_A": {"Cu": [2.45, 2.49, 2.51, 2.52, 2.53, 2.58, 2.67, 2.71, 2.72], "W": [2.71, 2.77, 2.89]}, "next_atom_beyond_those_A": 3.33, "Voronoi_volume_A3": 12.7, "from_the_nearest_Cu_site_A": 0.07, "Bader_charge_e": 1.71}, "emptiest_Cu_site_before_it_was_emptied": {"height_A": -1.17, "neighbours_A": {"Cu": [2.38, 2.38, 2.49, 2.52, 2.53, 2.53, 2.54, 2.67, 2.67], "W": [2.65, 2.65]}, "next_atom_beyond_those_A": 3.47, "Voronoi_volume_A3": 12.1}, "nearest_atom_to_that_site_now_A": 2.05, "Al_to_that_A": 4.26, "over_the_lowest_form_eV": {"r²SCAN": 0.09}}, {"form": "E", "Al": {"height_A": -1.08, "neighbours_A": {"Cu": [2.46, 2.49, 2.51, 2.53, 2.6, 2.63, 2.66, 2.7, 2.77], "W": [2.73, 2.8, 2.81]}, "next_atom_beyond_those_A": 3.25, "Voronoi_volume_A3": 12.9, "from_the_nearest_Cu_site_A": 0.19, "Bader_charge_e": 1.68}, "emptiest_Cu_site_before_it_was_emptied": {"height_A": -1.11, "neighbours_A": {"Cu": [2.38, 2.44, 2.49, 2.52, 2.52, 2.57, 2.62, 2.63, 2.67], "W": [2.63, 2.67]}, "next_atom_beyond_those_A": 3.14, "Voronoi_volume_A3": 12.2}, "nearest_atom_to_that_site_now_A": 1.78, "Al_to_that_A": 4.94, "over_the_lowest_form_eV": {"r²SCAN": 0.14}}, {"form": "F", "Al": {"height_A": -1.08, "neighbours_A": {"Cu": [2.46, 2.47, 2.49, 2.5, 2.54, 2.57, 2.62, 2.69], "W": [2.68, 2.8, 2.83]}, "next_atom_beyond_those_A": 3.35, "Voronoi_volume_A3": 13.1, "from_the_nearest_Cu_site_A": 0.14, "Bader_charge_e": 1.7}, "emptiest_Cu_site_before_it_was_emptied": {"height_A": -1.11, "neighbours_A": {"Cu": [2.38, 2.44, 2.49, 2.52, 2.52, 2.57, 2.62, 2.63, 2.67], "W": [2.63, 2.67]}, "next_atom_beyond_those_A": 3.14, "Voronoi_volume_A3": 12.2}, "nearest_atom_to_that_site_now_A": 1.79, "Al_to_that_A": 2.7, "over_the_lowest_form_eV": {"r²SCAN": 0.14}}, {"form": "G", "Al": {"height_A": -1.14, "neighbours_A": {"Cu": [2.44, 2.47, 2.5, 2.61, 2.72, 2.73, 2.75, 2.84, 3.15], "W": [2.74, 2.75, 2.91]}, "next_atom_beyond_those_A": 3.55, "Voronoi_volume_A3": 14.6, "from_the_nearest_Cu_site_A": 0.23, "Bader_charge_e": 1.58}, "emptiest_Cu_site_before_it_was_emptied": {"height_A": -1.16, "neighbours_A": {"Cu": [2.38, 2.44, 2.5, 2.52, 2.54, 2.55, 2.56, 2.62, 2.67], "W": [2.63, 2.7]}, "next_atom_beyond_those_A": 3.23, "Voronoi_volume_A3": 12.2}, "nearest_atom_to_that_site_now_A": 1.82, "Al_to_that_A": 2.24, "over_the_lowest_form_eV": {"r²SCAN": 0.15}}, {"form": "H", "Al": {"height_A": -1.19, "neighbours_A": {"Cu": [2.39, 2.47, 2.47, 2.48, 2.55, 2.55, 2.57, 2.6], "W": [2.7, 2.72]}, "next_atom_beyond_those_A": 3.16, "Voronoi_volume_A3": 12.8, "from_the_nearest_Cu_site_A": 0.11, "Bader_charge_e": 1.7}, "emptiest_Cu_site_before_it_was_emptied": {"height_A": -1.17, "neighbours_A": {"Cu": [2.38, 2.38, 2.49, 2.52, 2.53, 2.53, 2.54, 2.67, 2.67], "W": [2.65, 2.65]}, "next_atom_beyond_those_A": 3.47, "Voronoi_volume_A3": 12.1}, "nearest_atom_to_that_site_now_A": 2.04, "Al_to_that_A": 2.76, "over_the_lowest_form_eV": {"r²SCAN": 0.21}}, {"form": "I", "Al": {"height_A": -1.08, "neighbours_A": {"Cu": [2.48, 2.48, 2.48, 2.5, 2.68, 2.74, 2.82, 2.84, 3.08], "W": [2.75, 2.76, 2.82]}, "next_atom_beyond_those_A": 3.49, "Voronoi_volume_A3": 14.4, "from_the_nearest_Cu_site_A": 0.28, "Bader_charge_e": 1.6}, "emptiest_Cu_site_before_it_was_emptied": {"height_A": -1.05, "neighbours_A": {"Cu": [2.44, 2.51, 2.53, 2.54, 2.54, 2.54, 2.57, 2.63, 2.69], "W": [2.64, 2.73, 2.88]}, "next_atom_beyond_those_A": 3.42, "Voronoi_volume_A3": 12.4}, "nearest_atom_to_that_site_now_A": 1.61, "Al_to_that_A": 2.46, "host_atoms_well_off_their_sites": 1, "over_the_lowest_form_eV": {"r²SCAN": 0.27}}], "lowest_form_over_the_lowest_state_of_Al_here_eV": {"r²SCAN": 0.86, "PBEsol": 0.92, "RPBE": 0.87}, "main_hops": [{"hop": 1, "between_forms": ["E", "F"], "atoms_that_move_A": [["Al", 2.61], ["Cu", 2.58], ["Cu", 2.45], ["Cu", 0.83], ["Cu", 0.81]], "Al_at_the_top": {"height_A": -1.16, "neighbours_A": {"Cu": [2.45, 2.46, 2.51, 2.54, 2.55, 2.61, 2.63, 2.73], "W": [2.64, 2.75]}, "next_atom_beyond_those_A": 3.28, "Voronoi_volume_A3": 14.2, "Bader_charge_e": 1.7}, "top_over_its_two_ends_eV": {"r²SCAN": [0.47, 0.47]}, "top_over_the_lowest_form_eV": {"r²SCAN": 0.61}}, {"hop": 2, "between_forms": ["one that isn't listed", "one that isn't listed"], "atoms_that_move_A": [["Al", 2.76], ["Cu", 2.48]], "Al_at_the_top": {"height_A": -1.24, "neighbours_A": {"Cu": [2.32, 2.36, 2.38, 2.61, 2.68, 2.72], "W": [2.61]}, "next_atom_beyond_those_A": 2.94, "Voronoi_volume_A3": 14.9, "Bader_charge_e": 1.7}, "top_over_the_lowest_form_eV": {"r²SCAN": 0.89}}, {"hop": 3, "between_forms": ["I", "D"], "atoms_that_move_A": [["Cu", 2.26], ["Cu", 0.86]], "Cu_at_the_top": {"height_A": -1.08, "neighbours_A": {"Cu": [2.27, 2.32, 2.36]}, "next_atom_beyond_those_A": 2.62, "Voronoi_volume_A3": 14.6, "Bader_charge_e": -0.12}, "top_over_its_two_ends_eV": {"r²SCAN": [0.64, 0.83]}, "top_over_the_lowest_form_eV": {"r²SCAN": 0.92}}, {"hop": 4, "between_forms": ["one that isn't listed", "one that isn't listed"], "atoms_that_move_A": [["Cu", 2.59], ["Al", 2.48], ["Cu", 2.37], ["Cu", 2.27]], "Al_at_the_top": {"height_A": -1.16, "neighbours_A": {"Cu": [2.42, 2.45, 2.47, 2.47, 2.51, 2.57, 2.57, 2.71], "W": [2.7, 2.82, 2.91]}, "next_atom_beyond_those_A": 3.34, "Voronoi_volume_A3": 12.7, "Bader_charge_e": 1.71}, "top_over_the_lowest_form_eV": {"r²SCAN": 0.93}}, {"hop": 5, "between_forms": ["one that isn't listed", "one that isn't listed"], "atoms_that_move_A": [["Cu", 2.42]], "Cu_at_the_top": {"height_A": -2.22, "neighbours_A": {"Cu": [2.28, 2.32, 2.39, 2.41, 2.64, 2.75], "Al": [2.65]}, "next_atom_beyond_those_A": 2.91, "Voronoi_volume_A3": 14.4, "Bader_charge_e": -0.01}, "top_over_the_lowest_form_eV": {"r²SCAN": 0.99}}, {"hop": 6, "between_forms": ["H", "G"], "atoms_that_move_A": [["Cu", 2.41], ["Al", 2.33]], "Al_at_the_top": {"height_A": -1.12, "neighbours_A": {"Cu": [2.34, 2.36, 2.47, 2.47, 2.49, 2.49, 2.58, 2.64], "W": [2.68, 2.7]}, "next_atom_beyond_those_A": 3.18, "Voronoi_volume_A3": 12.3, "Bader_charge_e": 1.81}, "top_over_its_two_ends_eV": {"r²SCAN": [0.81, 0.86]}, "top_over_the_lowest_form_eV": {"r²SCAN": 1.02}}], "lowest_route_along_[-101]": {"hops_in_a_repeat": 32, "repeat_A": {"[-101]": 12.64, "[1-21]": 0.0}, "highest_hop": 6, "migration_barrier_eV": {"r²SCAN": 1.02, "PBEsol": 1.02, "RPBE": 0.81}}, "lowest_route_along_[1-21]": {"hops_in_a_repeat": 8, "repeat_A": {"[-101]": 0.0, "[1-21]": 4.38}, "highest_hop": 3, "migration_barrier_eV": {"r²SCAN": 0.92, "PBEsol": 0.94, "RPBE": 0.75}}}, {"defect": "Al as an interstitial, or on a site beside an interstitial Cu atom", "not_calculated": "The learned potential put this defect's forms, and any routes that it found, over 1 eV above another's."}], "result": {"in the perfect crystal": {"carried_in_r²SCAN_by": "Al in place of Cu, with one Cu vacancy", "activation_energy_eV": {"r²SCAN": 1.88, "PBEsol": 1.98, "RPBE": 1.63}}, "along [-101]": {"carried_in_r²SCAN_by": "Al in place of Cu, with one Cu vacancy", "activation_energy_eV": {"r²SCAN": 1.87, "PBEsol": 1.94, "RPBE": 1.68}}, "along [1-21]": {"carried_in_r²SCAN_by": "Al in place of Cu, with one Cu vacancy", "activation_energy_eV": {"r²SCAN": 1.77, "PBEsol": 1.85, "RPBE": 1.63}}, "segregation_energy_eV_negative_if_bound": {"r²SCAN": -0.2, "PBEsol": -0.13, "RPBE": -0.23}, "easiest_top_over_the_lowest_state_in_the_perfect_crystal_eV": {"r²SCAN": 1.57, "PBEsol": 1.72, "RPBE": 1.4}, "easiest_direction_less_the_perfect_crystal_eV": {"r²SCAN": -0.11, "PBEsol": -0.13, "RPBE": -0.01}, "agreement": "In r²SCAN and PBEsol the activation energy is lower along the interface. In RPBE the difference is within 0.05 eV of zero. They span 0.12 eV, or 92% of the largest.", "with_the_segregation_energy_counted": {"about": "That difference plus the segregation energy is the change in the activation energy of the flux of Al, while it's dilute and in equilibrium with the perfect crystal. A strongly bound one soon fills its sites, and then gains less.", "easiest_direction_less_the_perfect_crystal_eV": {"r²SCAN": -0.32, "PBEsol": -0.26, "RPBE": -0.23}, "agreement": "The methods agree on the sign. In r²SCAN, PBEsol and RPBE that flux has a lower activation energy along the interface. They span 0.09 eV, or 28% of the largest."}, "log10_rates": {"about": "The common logarithm of (kT/h) exp(−E/kT), per second, with that activation energy as E. The prefactor is assumed, and entropies and correlation are left out, so it may be off by a few powers of ten.", "at_100_C": {"easiest direction": {"r²SCAN": -11.0, "PBEsol": -12.1, "RPBE": -9.1, "spread": 3.0}, "perfect crystal": {"r²SCAN": -12.5, "PBEsol": -13.9, "RPBE": -9.1, "spread": 4.8}}, "at_400_C": {"easiest direction": {"r²SCAN": -0.1, "PBEsol": -0.7, "RPBE": 0.9, "spread": 1.6}, "perfect crystal": {"r²SCAN": -0.9, "PBEsol": -1.7, "RPBE": 0.9, "spread": 2.6}}}}, "structures": {"of": "Al in place of Cu, with one Cu vacancy, at the interface, relaxed in r²SCAN", "cell_A": [[0.0, 8.7579, 0.0], [-12.641, 0.0, 0.0], [0.0, 0.7303, 21.6054]], "interface_at_z_A": 10.8, "symbols": "W W W W W W W W W W W W W W W W Cu Cu Cu Cu Cu Cu Cu Cu Cu Cu Cu Cu Cu Cu Cu Cu Cu Cu Cu Cu W W W W W W W W W W W W W W W W W W W W W W W W W W W W W W W W W W W W W W W W W W W W W W W W Cu Cu Cu Cu Cu Cu Cu Cu Cu Cu Cu Cu Cu Cu Cu Cu Cu Cu Cu Cu Cu Cu Cu Cu Cu Cu Cu Cu Cu Cu Cu Cu Cu Cu Cu Cu Cu Cu Cu Cu Cu Cu Cu Cu Cu Cu Cu Cu Cu Cu Cu Cu Cu Cu Cu Cu Cu Cu Cu Cu Cu Cu Cu Cu Cu Cu Cu Cu Cu Cu Cu Cu Cu Cu Cu Cu Cu Cu Cu Cu Cu Cu Cu Cu Cu Cu Cu Cu Cu Cu Cu Cu Cu Cu Cu Cu Cu Cu Al", "lowest_form_A": [[-3.16, 2.19, 18.68], [-1.58, 4.4, 18.65], [-0.01, 2.21, 18.65], [-11.07, 4.38, 18.68], [-9.49, 2.15, 18.69], [-7.91, 4.32, 18.69], [-6.33, 2.13, 18.69], [-4.74, 4.34, 18.69], [-3.16, 6.56, 18.68], [-1.58, 8.78, 18.65], [-0.01, 6.59, 18.65], [-11.07, 8.76, 18.68], [-9.49, 6.53, 18.69], [-7.91, 8.7, 18.69], [-6.33, 6.51, 18.69], [-4.74, 8.72, 18.69], [-3.97, 3.23, 20.98], [-5.22, 1.21, 20.97], [-1.44, 2.96, 20.85], [-2.72, 0.88, 20.92], [-11.51, 3.06, 20.92], [-0.15, 0.77, 20.85], [-9.02, 3.4, 20.97], [-10.26, 1.04, 20.98], [-6.48, 3.5, 20.92], [-7.76, 1.31, 20.92], [-3.97, 7.61, 20.98], [-5.22, 5.59, 20.97], [-1.44, 7.33, 20.85], [-2.72, 5.25, 20.92], [-11.51, 7.44, 20.92], [-0.15, 5.14, 20.85], [-9.02, 7.78, 20.97], [-10.26, 5.42, 20.98], [-6.48, 7.88, 20.92], [-7.76, 5.69, 20.92], [-11.05, 2.18, 11.91], [-9.48, 4.35, 11.93], [-7.9, 2.13, 11.96], [-6.34, 4.33, 11.97], [-4.73, 2.17, 11.91], [-3.15, 4.39, 11.89], [-1.57, 2.19, 11.91], [0.01, 4.39, 11.91], [-0.0, 2.19, 14.16], [-11.06, 4.37, 14.16], [-9.48, 2.16, 14.18], [-7.9, 4.34, 14.19], [-6.32, 2.15, 14.18], [-4.74, 4.36, 14.17], [-3.16, 2.18, 14.15], [-1.58, 4.38, 14.15], [-1.58, 2.19, 16.42], [-0.0, 4.38, 16.42], [-11.06, 2.18, 16.43], [-9.48, 4.35, 16.44], [-7.9, 2.15, 16.45], [-6.32, 4.34, 16.44], [-4.74, 2.16, 16.43], [-3.16, 4.37, 16.42], [-11.06, 6.56, 11.91], [-9.48, 8.73, 11.93], [-7.92, 6.53, 11.96], [-6.32, 8.72, 11.94], [-4.73, 6.52, 11.88], [-3.16, 8.74, 11.89], [-1.57, 6.58, 11.92], [0.01, 8.77, 11.92], [0.0, 6.57, 14.16], [-11.06, 8.75, 14.17], [-9.48, 6.54, 14.18], [-7.9, 8.72, 14.18], [-6.31, 6.53, 14.17], [-4.74, 8.73, 14.15], [-3.16, 6.56, 14.15], [-1.58, 8.76, 14.15], [-1.59, 6.57, 16.42], [-0.0, 8.76, 16.42], [-11.06, 6.56, 16.43], [-9.48, 8.73, 16.44], [-7.9, 6.53, 16.45], [-6.32, 8.72, 16.44], [-4.74, 6.54, 16.44], [-3.16, 8.75, 16.42], [-2.7, 1.73, 1.38], [-3.98, 3.98, 1.42], [-0.15, 1.7, 1.35], [-1.43, 3.89, 1.34], [-10.24, 1.79, 1.42], [-11.52, 3.92, 1.38], [-7.73, 1.88, 1.44], [-8.98, 4.04, 1.44], [-5.24, 1.85, 1.44], [-6.49, 4.07, 1.44], [-7.74, 3.29, 3.52], [-8.99, 1.08, 3.51], [-5.22, 3.28, 3.51], [-6.48, 1.1, 3.52], [-2.68, 3.22, 3.43], [-3.95, 1.06, 3.47], [-0.16, 3.21, 3.41], [-1.42, 1.01, 3.41], [-10.26, 3.25, 3.48], [-11.53, 1.03, 3.44], [-6.47, 2.55, 5.59], [-7.73, 0.36, 5.59], [-3.93, 2.5, 5.52], [-5.2, 0.35, 5.58], [-1.41, 2.47, 5.48], [-2.67, 0.29, 5.5], [-11.54, 2.48, 5.5], [-0.16, 0.28, 5.5], [-9.0, 2.53, 5.57], [-10.27, 0.32, 5.54], [-5.18, 1.86, 7.63], [-6.44, 4.07, 7.67], [-2.64, 1.7, 7.55], [-3.85, 3.96, 7.56], [-0.17, 1.67, 7.58], [-1.38, 3.87, 7.56], [-10.3, 1.78, 7.59], [-11.54, 3.9, 7.56], [-7.73, 1.88, 7.66], [-9.0, 4.03, 7.62], [-3.94, 1.08, 9.62], [-1.48, 0.72, 9.72], [-2.65, 3.06, 9.63], [-11.54, 0.92, 9.64], [-0.14, 2.99, 9.69], [-9.02, 1.29, 9.7], [-10.28, 3.3, 9.63], [-6.41, 1.52, 9.77], [-7.74, 3.61, 9.76], [-2.7, 6.11, 1.38], [-3.98, 8.36, 1.42], [-0.15, 6.08, 1.35], [-1.43, 8.26, 1.35], [-10.24, 6.18, 1.42], [-11.52, 8.3, 1.38], [-7.73, 6.26, 1.44], [-8.98, 8.42, 1.44], [-5.24, 6.23, 1.45], [-6.49, 8.45, 1.44], [-7.73, 7.66, 3.53], [-8.99, 5.46, 3.51], [-5.22, 7.65, 3.53], [-6.48, 5.48, 3.53], [-2.69, 7.6, 3.45], [-3.95, 5.44, 3.48], [-0.15, 7.59, 3.41], [-1.42, 5.4, 3.41], [-10.26, 7.63, 3.48], [-11.52, 5.41, 3.43], [-6.45, 6.92, 5.62], [-7.73, 4.74, 5.6], [-3.93, 6.88, 5.57], [-5.19, 4.73, 5.58], [-1.4, 6.85, 5.48], [-2.65, 4.67, 5.49], [-11.53, 6.86, 5.5], [-0.14, 4.66, 5.48], [-8.99, 6.91, 5.57], [-10.26, 4.7, 5.53], [-5.12, 6.18, 7.74], [-6.46, 8.45, 7.65], [-2.63, 6.07, 7.57], [-3.91, 8.33, 7.61], [-0.16, 6.06, 7.57], [-1.42, 8.23, 7.6], [-10.29, 6.16, 7.58], [-11.57, 8.28, 7.57], [-7.73, 6.26, 7.66], [-9.02, 8.41, 7.62], [-2.88, 7.24, 9.7], [-5.25, 7.9, 9.69], [-1.46, 5.16, 9.69], [-11.54, 5.31, 9.64], [-0.19, 7.36, 9.7], [-9.05, 5.66, 9.69], [-10.29, 7.67, 9.63], [-6.5, 5.83, 9.79], [-7.77, 7.99, 9.76], [-4.98, 3.86, 9.71]], "top_of_the_easiest_route_A": [[-3.16, 2.19, 18.68], [-1.58, 4.4, 18.65], [-0.01, 2.21, 18.65], [-11.07, 4.38, 18.68], [-9.49, 2.15, 18.69], [-7.91, 4.32, 18.69], [-6.33, 2.13, 18.69], [-4.74, 4.34, 18.69], [-3.16, 6.56, 18.68], [-1.58, 8.78, 18.65], [-0.01, 6.59, 18.65], [-11.07, 8.76, 18.68], [-9.49, 6.53, 18.69], [-7.91, 8.7, 18.69], [-6.33, 6.51, 18.69], [-4.74, 8.72, 18.69], [-3.97, 3.23, 20.98], [-5.22, 1.21, 20.97], [-1.44, 2.96, 20.85], [-2.72, 0.88, 20.92], [-11.51, 3.06, 20.92], [-0.15, 0.77, 20.85], [-9.02, 3.4, 20.97], [-10.26, 1.04, 20.98], [-6.48, 3.5, 20.92], [-7.76, 1.31, 20.92], [-3.97, 7.61, 20.98], [-5.22, 5.59, 20.97], [-1.44, 7.33, 20.85], [-2.72, 5.25, 20.92], [-11.51, 7.44, 20.92], [-0.15, 5.14, 20.85], [-9.02, 7.78, 20.97], [-10.26, 5.42, 20.98], [-6.48, 7.88, 20.92], [-7.76, 5.69, 20.92], [-11.05, 2.21, 11.86], [-9.52, 4.38, 11.94], [-7.95, 2.14, 11.98], [-6.39, 4.3, 11.9], [-4.78, 2.14, 11.95], [-3.18, 4.35, 11.92], [-1.61, 2.19, 11.91], [-0.02, 4.38, 11.91], [-0.02, 2.19, 14.14], [-11.08, 4.37, 14.17], [-9.51, 2.17, 14.18], [-7.92, 4.35, 14.18], [-6.34, 2.15, 14.19], [-4.77, 4.34, 14.16], [-3.18, 2.16, 14.16], [-1.61, 4.37, 14.16], [-1.6, 2.19, 16.42], [-0.02, 4.38, 16.42], [-11.08, 2.18, 16.43], [-9.49, 4.35, 16.44], [-7.92, 2.15, 16.45], [-6.33, 4.34, 16.44], [-4.75, 2.16, 16.44], [-3.18, 4.36, 16.42], [-11.1, 6.56, 11.94], [-9.52, 8.72, 11.95], [-7.93, 6.52, 11.94], [-6.35, 8.7, 11.96], [-4.76, 6.51, 11.94], [-3.19, 8.72, 11.91], [-1.6, 6.56, 11.9], [-0.03, 8.77, 11.92], [-0.03, 6.56, 14.16], [-11.08, 8.76, 14.16], [-9.5, 6.55, 14.18], [-7.92, 8.72, 14.19], [-6.34, 6.52, 14.17], [-4.76, 8.72, 14.18], [-3.19, 6.54, 14.16], [-1.6, 8.75, 14.15], [-1.6, 6.57, 16.42], [-0.02, 8.76, 16.42], [-11.08, 6.56, 16.43], [-9.5, 8.73, 16.44], [-7.91, 6.53, 16.45], [-6.33, 8.71, 16.44], [-4.75, 6.54, 16.44], [-3.18, 8.74, 16.43], [-2.67, 1.74, 1.38], [-3.95, 3.99, 1.43], [-0.12, 1.71, 1.35], [-1.4, 3.9, 1.35], [-10.21, 1.8, 1.42], [-11.49, 3.93, 1.38], [-7.7, 1.89, 1.43], [-8.94, 4.05, 1.44], [-5.21, 1.86, 1.45], [-6.45, 4.08, 1.44], [-7.67, 3.3, 3.52], [-8.93, 1.1, 3.5], [-5.16, 3.29, 3.52], [-6.41, 1.11, 3.52], [-2.62, 3.24, 3.44], [-3.89, 1.08, 3.48], [-0.09, 3.22, 3.41], [-1.35, 1.03, 3.41], [-10.2, 3.26, 3.46], [-11.46, 1.05, 3.44], [-6.38, 2.57, 5.61], [-7.64, 0.36, 5.58], [-3.84, 2.54, 5.54], [-5.1, 0.38, 5.57], [-1.31, 2.49, 5.48], [-2.56, 0.32, 5.5], [-11.43, 2.5, 5.52], [-0.05, 0.3, 5.48], [-8.92, 2.54, 5.55], [-10.17, 0.34, 5.55], [-5.07, 1.9, 7.64], [-6.4, 4.05, 7.78], [-2.51, 1.77, 7.55], [-3.78, 4.03, 7.6], [-0.01, 1.7, 7.57], [-1.25, 3.91, 7.54], [-10.17, 1.8, 7.68], [-11.42, 3.91, 7.58], [-7.68, 1.87, 7.63], [-8.92, 4.06, 7.52], [-3.75, 1.25, 9.66], [-4.93, 3.58, 9.76], [-1.24, 0.89, 9.65], [-2.45, 3.23, 9.61], [-11.37, 0.77, 9.7], [0.08, 2.96, 9.7], [-8.92, 0.94, 9.67], [-8.78, 3.21, 9.72], [-2.67, 6.12, 1.38], [-3.94, 8.37, 1.42], [-0.13, 6.09, 1.34], [-1.4, 8.28, 1.35], [-10.21, 6.18, 1.42], [-11.49, 8.31, 1.38], [-7.69, 6.27, 1.43], [-8.94, 8.43, 1.44], [-5.21, 6.24, 1.45], [-6.45, 8.46, 1.44], [-7.67, 7.68, 3.51], [-8.93, 5.48, 3.49], [-5.15, 7.67, 3.51], [-6.41, 5.49, 3.52], [-2.62, 7.62, 3.44], [-3.9, 5.45, 3.49], [-0.09, 7.6, 3.41], [-1.36, 5.41, 3.42], [-10.2, 7.65, 3.47], [-11.47, 5.44, 3.42], [-6.36, 6.96, 5.58], [-7.62, 4.75, 5.57], [-3.84, 6.91, 5.55], [-5.12, 4.74, 5.61], [-1.3, 6.87, 5.48], [-2.58, 4.7, 5.5], [-11.43, 6.89, 5.51], [-0.05, 4.68, 5.48], [-8.91, 6.92, 5.55], [-10.19, 4.72, 5.5], [-5.05, 6.26, 7.64], [-6.32, 8.49, 7.64], [-2.49, 6.14, 7.56], [-3.77, 8.4, 7.6], [0.01, 6.07, 7.58], [-1.24, 8.28, 7.55], [-10.15, 6.13, 7.6], [-11.4, 8.28, 7.59], [-7.57, 6.26, 7.6], [-8.9, 8.36, 7.59], [-3.68, 5.62, 9.66], [-4.99, 7.97, 9.74], [-1.17, 5.23, 9.65], [-2.47, 7.62, 9.61], [-11.11, 5.0, 9.75], [0.07, 7.3, 9.72], [-8.65, 5.52, 9.64], [-10.05, 7.45, 9.67], [-6.2, 5.77, 9.76], [-7.51, 7.82, 9.69], [-6.42, 1.6, 9.74]]}, "run_times": ["search for forms and paths on the learned potential PET-MAD, 17 runs (107 to 184 atoms): 3 to 5,005 s each on 8 vCPUs (AMD EPYC, Intel Xeon).", "search for forms and paths on the learned potential PET-MAD, 2 runs (183 to 185 atoms): 10,902 to 12,265 s each on 16 vCPUs (AMD EPYC).", "force constants on the learned potential PET-MAD, from which DFT's optimiser starts, 12 runs (183 to 184 atoms): 90 to 1,051 s each on 8 vCPUs (AMD EPYC, Intel Xeon).", "r²SCAN relaxations of forms, paths and saddles in the DFT code, 15 runs (183 to 184 atoms): 20 to 317 s each on one H100.", "r²SCAN single point, with a search for lower electronic states, in the DFT code, 19 runs (107 to 184 atoms): 43 to 64 s each on one H100.", "PBEsol stresses of the perfect crystal, for its lattice, in the DFT code (1 atoms): 4 s on 16 vCPUs (AMD EPYC).", "PBEsol single point, with a search for lower electronic states, in the DFT code, 7 runs (183 to 184 atoms): 25 to 34 s each on one H100.", "RPBE stresses of the perfect crystal, for its lattice, in the DFT code (1 atoms): 5 s on 16 vCPUs (AMD EPYC).", "RPBE single point, with a search for lower electronic states, in the DFT code, 7 runs (183 to 184 atoms): 26 to 28 s each on one H100.", "r²SCAN single point, with a search for lower electronic states, in the DFT code, 5 runs (107 to 184 atoms): 30 to 59 s each on one H200.", "PBEsol single point, with a search for lower electronic states, in the DFT code (184 atoms): 24 s on one H200.", "RPBE single point, with a search for lower electronic states, in the DFT code (184 atoms): 25 s on one H200.", "r²SCAN relaxations of forms, paths and saddles in the DFT code, 8 runs (107 to 108 atoms): 97 to 443 s each on 8 vCPUs (AMD EPYC).", "PBEsol single point, with a search for lower electronic states, in the DFT code, 5 runs (107 to 108 atoms): 311 to 351 s each on 8 vCPUs (AMD EPYC).", "RPBE single point, with a search for lower electronic states, in the DFT code, 5 runs (107 to 108 atoms): 339 to 349 s each on 8 vCPUs (AMD EPYC).", "r²SCAN single point, with a search for lower electronic states, in the DFT code (108 atoms): 371 s on 16 vCPUs (AMD EPYC)."]}